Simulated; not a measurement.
{"formula": "BaPdF5", "space_group": "P-1", "property": "orbital make-up of the electronic states", "method": {"name": "r²SCAN, with Löwdin's projections of the states", "program": "our DFT code", "known_error": "In our tests on 61 crystals, our DFT code and VASP agreed within 0.05 eV on a centre and 1 point on a share nine times in ten, but another choice of orbitals often changes a share by 10 to 60% of itself, and typically moves a centre by 0.1 eV, or by 0.3 for an early metal's d and 0.7 for a metal's p."}, "notes": ["Our DFT code projects the states on free atoms' orbitals, made orthogonal by Löwdin's method, and our own script averages over energy, so counts and shares are approximate.", "A shell's centre is the mean energy of the middle 80% of its filled states, over all its element's atoms, and its marks are the means around their 10% and 90% points. Its count includes its share of the bonds, so a formally empty shell has one too.", "What a shell has below the lowest energy that is counted, as in the 2s bands of N, O and F, is left out, so its count can be short.", "Energies are from the valence-band top, and states are counted down to −12 eV, or −17 for Ba 5p. A shell may have gaps between its marks, so its centre is a mean and needn't be a level. Weight in a distant band can pull a mark far out, and the centre too.", "The shares of the highest filled and the lowest empty state are means over any states that are degenerate with them. Those within 0.3 eV can differ, since a flatter band nearby can outweigh that state.", "The rest of the states lies in shells that aren't named, such as most elements' outer s, or in no orbital, as between the atoms. Most metals' empty p shells aren't projected on, so their neighbours' counts and shares take in part of that weight.", "The empty d shell of Ba is projected on for the shares, and not for the counts.", "The d shell of Ba is wide enough to take in part of the neighbours' states, so its weight in the filled states can be too high.", "These states are calculated without spin–orbit coupling, which would split Ba 5p.", "The remaining notes are on the crystal's structure and ground state.", "In our tests on compounds of Rh, Ir, Pd, Pt or Au with oxygen or a halogen, the gap in r²SCAN was typically 30 to 50% narrower than HSE06's, which may itself be too wide."], "values": {"filled_shells": {"Ba 5p": {"electrons_per_atom": 6.0, "centre_eV": -10.72, "lower_mark_eV": -10.9, "upper_mark_eV": -9.7}, "Pd 4d": {"electrons_per_atom": 8.0, "centre_eV": -2.86, "lower_mark_eV": -6.5, "upper_mark_eV": -0.2}, "F 2p": {"electrons_per_atom": 5.6, "centre_eV": -3.86, "lower_mark_eV": -5.9, "upper_mark_eV": -2.3}}, "shares_within_0.3_eV_of_the_valence_band_top_percent": {"Pd 4d": 75, "F 2p": 19, "Ba 5d": 1, "the rest": 5}, "shares_within_0.3_eV_of_the_conduction_band_bottom_percent": {"Pd 4d": 51, "F 2p": 44, "Ba 5d": 1, "the rest": 5}, "shares_of_the_highest_filled_state_percent": {"Pd 4d": 76, "F 2p": 16, "the rest": 8}, "shares_of_the_lowest_empty_state_percent": {"Pd 4d": 51, "F 2p": 43, "Ba 5d": 1, "the rest": 5}}, "structure": {"cell": {"a": 4.837, "b": 5.243, "c": 9.15, "alpha": 94.94, "beta": 102, "gamma": 111.59}, "sites": [["Ba", "2i", 0.1953, 0.5022, 0.768], ["Pd", "1a", 0, 0, 0], ["Pd", "1f", 0.5, 0, 0.5], ["F", "2i", 0.1046, 0.7894, 0.5312], ["F", "2i", 0.2177, 0.4066, 0.0708], ["F", "2i", 0.2796, 0.0325, 0.8686], ["F", "2i", 0.3103, 0.0671, 0.3072], ["F", "2i", 0.4512, 0.6567, 0.3832]], "relaxed_in": "r²SCAN", "starting_structure": "a guess, made by putting other elements into another crystal's structure, and relaxing or resizing it with learned potentials"}, "ground_state": {"method": "r²SCAN", "program": "our DFT code", "energy_above_hull_meV_per_atom": 2, "magnetic_order": "none"}, "notes_on_the_results": {"notes": ["The highest energy at which Ba 5p holds most of the states is −10.51 eV, and the next band begins 3.45 eV above that.", "The remaining notes are on the crystal's structure and ground state.", "An estimate puts this formula's other structure higher. It rests on a stored DFT result in our DFT code's r²SCAN+rVV10, shifted by a fit to the scale of our DFT code's r²SCAN. Only the shift depends on a structure that a learned potential relaxed."]}, "run_times": {"this_property": ["Our DFT code, r²SCAN single point with density of states, 2 runs (14 atoms, 108 k-points, 1,092-point k-mesh for the density of states): 47 to 49 s each on 16 vCPUs (AMD EPYC).", "Of these, the runs added for the analysis of the shells (methods run: r²SCAN) used 13 vCPU-minutes.", "Of these, the runs added for the analysis of the band edges (methods run: r²SCAN) used 13 vCPU-minutes.", "A calculation may also rest on runs that weren't added for it."]}}